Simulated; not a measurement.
{"material": "P6₃/mcm Sc₅Si₃(10-10) on I-42d CuGaS₂(101)", "family": "metals on semiconductors and insulators", "design": {"substrate": "CuGaS2", "film": "Sc5Si3", "fit": 1}, "method": "One abrupt interface between two stoichiometric slabs in vacuum, at 0 K, with the film strained to the substrate. Indices are on the axes of each space group's standard setting. Each crystal was relaxed beforehand in r²SCAN+rVV10 in VASP. The learned potential PET-MAD ranked its faces and endings, and with D3 chose the arrangement, and but for magnetic metals and some other magnets set the film's thinning and inner displacements and each slab's far face, which DFT holds as they are. r²SCAN+rVV10 in our DFT code (PAW, 480 eV, dipole correction) relaxed up to 6 Å on each side of the interface, and the same atoms of each slab alone, for up to three pairs of endings. The values are those of the pair with the highest work of separation less the cost of its two cuts, which is the potential's less what the bare slabs gain in DFT. Band edges are those of the unstrained bulk crystals in HSE06, plus any spin–orbit shift from r²SCAN in VASP, lined up by the atoms' potentials in each slab's middle, and followed to the interface along any field there.", "check_against_measurements": {"summary": "The barriers were compared with published measurements on 249 pairs, whatever face was measured and with a pair's two barriers related by its measured gap, and were 0.45 eV off for electrons and 0.53 for holes (root mean square), with the largest misses on wide gaps. Their differences between two substrates under one metal beat predicting none, though for electrons only narrowly without the gaps of over 5 eV, but those between two metals on one substrate didn't: they were 0.44 eV off against 0.38, though 70% of those measured at 0.2 eV or more had the right sign. The works were compared with those of 62 pairs, mostly from liquid drops on ceramics or glass and then raised by 28% (the median by which the solid metals' calculated surface energies exceed their liquids' measured surface tensions), and were 0.76 J/m² too high on average, most of all on nitrides, SiC and diamond, and their differences were worse than predicting none (1.04 against 0.54 J/m²). The dipole is unchecked. Where two metals' barriers were calculated to differ by 0.65 eV or more, the measured difference was typically a third of that, so a ranking of metals is the calculation's, and may not hold in real contacts. The 25 electron barriers that were calculated at 0.6 eV or less, with 1.5 eV or more for holes, were 0.5 eV too low on average. About a fifth of the library was added after this comparison: most of its magnets, ordered alloys and semimetals, every crystal of over 24 atoms, and those with Pr, Nd or a noble gas. Eleven electron barriers with those metals, seven of them Cr's, were then 0.77 eV off, or 0.43 without Cr on BN, which was 2.2 eV too low. Three more were stopped unfinished.", "properties": {"electron barrier": {"bar": "missed, with an error in a change of substrate of 0.63 eV, against a bar of 0.40 and 1.31 for predicting no change", "least_change_taken_as_resolved": "0.65 eV"}, "hole barrier": {"bar": "missed, with an error in a change of substrate of 0.80 eV, against a bar of 0.40 and 1.71 for predicting no change", "least_change_taken_as_resolved": "0.8 eV"}}, "failed": {"a barrier's change between two metals on one substrate": "an error of 0.44 eV, against a bar of 0.40 and 0.38 for predicting no change", "work of separation": "an error in a change of 1.04 J/m², against a bar of 0.45 and 0.54 for predicting no change"}}, "known_limit": "Against measurements of liquid metals on crystals with a gap, this method's works of separation did worse than predicting no change. They are those of ideal, clean faces, and can be many times the measured ones, above all on diamond, SiC and nitrides. Our DFT code often warns that a k-mesh, which is shifted off Γ, lacks the crystal's symmetry. For 107 bulk crystals with that warning, the HSE06 gaps were within 0.1 eV of VASP's. Its effect on the slabs is untested.", "warnings": ["Nothing tests how far the two crystals would react in time, or whether this interface could be grown. Other faces, endings or oxygen contents can give very different values."], "caution": "Some of these results are doubtful; see the notes after them.", "substrate": {"formula": "CuGaS2", "space_group": "I-42d", "lattice_lengths_A": [5.306, 5.306, 10.462], "face": "(101)", "cells_in_the_ending": 1, "outer_planes_before_relaxing": "Cu, S at 0.6 Å, Cu at 1.2 Å, S at 1.8 Å", "on_the_relaxed_bare_face": "each element's outermost atom lies at a depth of 0.0 Å for S, 0.5 Å for Cu and 2.0 Å for Ga", "hse06_gap_eV": 2.18, "r2scan_rvv10_gap_without_spin_orbit_coupling_eV": 1.28, "spin_orbit_coupling_included": true, "bare_ionisation_energy_eV": 5.91, "bare_electron_affinity_eV": 3.73}, "film": {"formula": "Sc5Si3", "space_group": "P6_3/mcm", "lattice_lengths_A": [7.882, 7.882, 5.826], "face": "(10-10)", "cells_in_the_ending": 1, "outer_planes_before_relaxing": "Sc₂, Sc₂ at 0.6 Å, Si₂ at 1.0 Å, Si₂ at 2.5 Å", "on_the_relaxed_bare_face": "each element's outermost atom lies at a depth of 0.0 Å for Sc and 0.7 Å for Si", "note": "The lattice lengths are the unstrained crystal's, and the bare levels the strained film's.", "bare_work_function_eV": 3.15}, "fit": "2 cells of Sc₅Si₃(10-10) on 3 of CuGaS₂(101), with [1-21-3] along [1-3-1], in 93.4 Å² and 184 atoms; the film is strained by +1.0% and +0.7% in the plane and −0.2% along its normal", "values": {"electron_barrier_eV": 1.06, "hole_barrier_eV": 1.12, "work_of_separation_J_per_m2": 2.21, "shortest_distance_across_A": 2.19, "interface_dipole_eV": -1.64}, "standard_errors": {}, "definitions": {"electron_barrier_eV": "The substrate's conduction edge less the Fermi level.", "hole_barrier_eV": "The Fermi level less the substrate's valence edge.", "work_of_separation_J_per_m2": "The energy to part the interface into two relaxed slabs, with the film still strained.", "shortest_distance_across_A": "The shortest distance between an atom of the substrate and one of the film.", "interface_dipole_eV": "How far joining raises the film's levels against the substrate's, from where a common vacuum level puts them."}, "search": ["the learned potential PET-MAD, with D3's dispersion, relaxed 80 placings of 6 pairs of endings, and has a work of separation of 2.39 J/m² for this one", "CuGaS₂ ends, before relaxing and in one cell of its face, in Cu, S at 0.6 Å, Cu at 1.2 Å, S at 1.8 Å", "Sc₅Si₃ ends, before relaxing and in one cell of its face, in Sc₂, Sc₂ at 0.6 Å, Si₂ at 1.0 Å, Si₂ at 2.5 Å"], "other_endings": ["in the same DFT with CuGaS₂ ending in S, Ga at 0.6 Å, S at 1.2 Å, Ga at 1.8 Å, which ranks 0.11 J/m² behind: electron barrier 0.69 eV, hole barrier 1.50 eV, dipole −1.46 eV and work of separation 2.11 J/m², with a bare ionisation energy of 6.10 eV for CuGaS₂ and Sc–S nearest across (its joined cell's furthest atom, of S, moved 1.37 Å; less sure, for a rearranged joined cell and the start of a reaction or of mixing)", "in the same DFT with Sc₅Si₃ ending in Sc₂Si₂, Sc₂ at 1.6 Å, Sc₂ at 2.3 Å, Si₂ at 2.7 Å, which ranks 0.49 J/m² behind: electron barrier 0.72 eV, hole barrier 1.46 eV, dipole −1.17 eV and work of separation 1.71 J/m², with a bare work function of 3.28 eV for Sc₅Si₃ and Si–S nearest across (its joined cell's furthest atom, of Cu, moved 2.28 Å; less sure, for a rearranged joined cell and the start of a reaction or of mixing)"], "bonding": "shortest distance across 2.19 Å (Si–Cu, the film's atom first); contacts within 1.17 times their covalent radii and 0.7 Å of both atoms' shortest: Si–Cu 4.3 per nm² at 2.19–2.35 Å, Sc–S 10.7 per nm² at 2.45–3.03 Å, Sc–Cu 8.6 per nm² at 2.64–3.06 Å", "structure": {"cell_A": [[7.958, 5.865, 0.0], [-7.958, 5.865, 0.0], [0.0, 0.0, 50.4]], "symbols": "S Ga S Ga S Cu S Cu S Ga S Ga S Cu S Cu S Ga S Ga S Cu S Cu S Ga S Ga S Cu S Cu S Ga S Ga S Cu S Cu S Ga S Ga S Cu S Cu S Ga S Ga S Cu S Cu S Ga S Ga S Cu S Cu S Ga S Ga S Cu S Cu S Ga S Ga S Cu S Cu S Ga S Ga S Cu S Cu S Ga S Ga S Cu S Cu S Ga S Ga S Cu S Cu S Ga S Ga S Cu S Cu S Ga S Ga S Cu S Cu Sc Sc Si Si Sc Sc Sc Sc Si Si Si Si Sc Sc Sc Sc Sc Sc Si Si Sc Sc Sc Sc Si Si Si Si Sc Sc Sc Sc Sc Sc Si Si Sc Sc Sc Sc Si Si Si Si Sc Sc Sc Sc Sc Sc Si Si Sc Sc Sc Sc Si Si Si Si Sc Sc Sc Sc", "substrate_atoms": 120, "positions_from_the_learned_potential_A": [[-6.63, 5.03, 7.26], [-0.38, 6.64, 8.39], [-1.39, 8.6, 8.25], [-0.01, 10.26, 8.94], [1.4, 6.24, 9.67], [2.75, 8.04, 10.13], [1.31, 9.74, 10.77], [-5.34, 5.65, 11.36], [-1.33, 7.43, 11.97], [-0.0, 9.2, 12.56], [-3.98, 5.1, 13.15], [2.65, 6.86, 13.74], [1.33, 8.63, 14.33], [-5.31, 4.53, 14.92], [-1.32, 6.3, 15.51], [-0.0, 8.06, 16.11], [-3.98, 3.96, 16.69], [-0.0, 11.6, 17.29], [1.32, 7.5, 17.88], [2.65, 9.26, 18.47], [-6.63, 5.17, 19.07], [-0.0, 6.93, 19.65], [-1.32, 8.7, 20.25], [-0.0, 10.46, 20.84], [1.33, 6.36, 21.43], [2.65, 8.13, 22.02], [1.32, 9.9, 22.61], [-5.31, 5.8, 23.2], [-1.33, 7.57, 23.8], [-0.0, 9.33, 24.39], [-3.91, 5.27, 24.95], [2.74, 6.86, 25.58], [1.52, 8.76, 25.95], [-5.26, 4.71, 26.72], [-1.36, 6.46, 27.34], [0.13, 8.16, 27.61], [-4.0, 4.25, 28.69], [-2.31, 6.0, 29.44], [1.41, 7.77, 29.43], [-4.87, 6.45, 30.09], [3.98, 5.03, 7.26], [-5.69, 6.64, 8.39], [1.27, 2.74, 8.25], [2.64, 4.39, 8.94], [-3.9, 6.24, 9.67], [-2.55, 8.04, 10.13], [3.97, 3.87, 10.77], [5.27, 5.65, 11.36], [1.33, 1.57, 11.97], [2.65, 3.33, 12.56], [6.63, 5.1, 13.15], [-2.65, 6.86, 13.74], [-3.98, 8.63, 14.33], [5.31, 4.53, 14.92], [-6.63, 6.3, 15.51], [2.65, 2.2, 16.11], [-1.33, 9.83, 16.69], [2.65, 5.73, 17.29], [-3.98, 7.5, 17.88], [-2.65, 9.26, 18.47], [3.98, 5.17, 19.07], [-5.31, 6.93, 19.65], [1.33, 2.83, 20.25], [2.65, 4.6, 20.84], [-3.98, 6.36, 21.43], [-2.65, 8.13, 22.02], [3.98, 4.03, 22.61], [5.31, 5.8, 23.2], [1.33, 1.7, 23.8], [2.65, 3.47, 24.39], [6.58, 5.21, 24.95], [-2.72, 7.11, 25.59], [3.91, 2.95, 26.29], [5.23, 4.71, 26.76], [-6.55, 6.53, 27.06], [-5.07, 7.95, 28.28], [-0.91, 10.1, 28.07], [-7.0, 5.52, 29.0], [4.32, 4.1, 29.98], [-0.66, 9.99, 30.22], [-1.33, 5.03, 7.26], [4.92, 6.64, 8.39], [3.92, 8.6, 8.25], [-2.66, 4.39, 8.94], [6.71, 6.24, 9.67], [0.1, 2.17, 10.13], [-1.34, 3.87, 10.77], [-0.03, 5.65, 11.36], [3.98, 7.43, 11.97], [-2.65, 3.33, 12.56], [1.32, 5.1, 13.15], [-0.0, 1.0, 13.74], [-1.33, 2.77, 14.33], [-0.0, 4.53, 14.92], [3.98, 6.3, 15.51], [-2.65, 2.2, 16.11], [1.33, 3.96, 16.69], [-2.65, 5.73, 17.29], [-1.33, 1.63, 17.88], [-0.0, 3.4, 18.47], [-1.33, 5.17, 19.07], [5.31, 6.93, 19.65], [3.98, 8.7, 20.25], [-2.65, 4.6, 20.84], [6.63, 6.36, 21.43], [-0.0, 2.27, 22.02], [-1.33, 4.03, 22.61], [-0.0, 5.8, 23.2], [3.98, 7.57, 23.8], [-2.65, 3.47, 24.39], [1.29, 5.19, 25.04], [-0.12, 1.14, 25.46], [-1.38, 2.9, 26.2], [-0.04, 4.65, 26.84], [3.91, 6.44, 27.48], [-2.75, 2.4, 27.95], [1.07, 3.94, 28.73], [3.21, 6.31, 29.92], [-1.7, 1.55, 29.84], [-0.78, 3.89, 30.14], [-4.46, 6.74, 43.14], [-1.07, 3.82, 43.13], [6.17, 6.73, 43.03], [4.21, 3.8, 43.02], [0.23, 0.87, 41.42], [2.2, 3.8, 41.42], [-2.77, 5.27, 40.82], [-2.77, 2.34, 40.83], [-0.33, 3.8, 40.5], [-5.2, 6.74, 40.5], [6.76, 6.74, 38.98], [3.62, 3.81, 38.98], [1.21, 5.27, 38.59], [1.21, 2.34, 38.58], [-1.81, 3.8, 37.97], [-3.73, 6.74, 37.97], [-0.83, 0.87, 36.33], [3.26, 3.81, 36.33], [-5.9, 6.73, 36.33], [0.36, 3.82, 36.33], [-3.71, 6.76, 34.7], [-1.83, 3.81, 34.72], [1.23, 5.28, 34.05], [1.21, 2.34, 34.1], [3.63, 3.75, 33.65], [-1.18, 0.88, 33.67], [-5.17, 6.74, 32.32], [-0.33, 3.81, 32.38], [5.19, 5.31, 31.92], [-2.81, 8.17, 31.6], [2.14, 3.75, 31.15], [0.3, 0.88, 31.26], [3.5, 6.74, 43.14], [-1.07, 9.68, 43.13], [-1.78, 6.73, 43.03], [-3.75, 3.8, 43.02], [0.23, 6.74, 41.42], [2.2, 9.67, 41.42], [5.19, 5.27, 40.82], [-2.77, 8.2, 40.83], [-0.33, 9.67, 40.5], [2.76, 6.74, 40.5], [-1.2, 6.74, 38.98], [-4.34, 3.81, 38.98], [-6.75, 5.27, 38.59], [1.21, 8.21, 38.58], [-1.81, 9.66, 37.97], [4.23, 6.74, 37.97], [-0.83, 6.73, 36.33], [-4.7, 3.81, 36.33], [2.06, 6.73, 36.33], [0.36, 9.69, 36.33], [4.23, 6.73, 34.69], [-1.83, 9.64, 34.7], [-6.74, 5.27, 34.1], [1.25, 8.2, 34.05], [-4.37, 3.82, 33.63], [-1.2, 6.82, 33.64], [2.78, 6.75, 32.23], [-0.37, 9.64, 32.36], [-2.78, 5.29, 31.95], [-2.77, 2.37, 31.94], [2.14, 9.68, 31.02], [0.09, 6.55, 31.14]], "relaxed_positions_A": [[-6.63, 5.03, 7.26], [-0.38, 6.64, 8.39], [-1.39, 8.6, 8.25], [-0.01, 10.26, 8.94], [1.4, 6.24, 9.67], [2.75, 8.04, 10.13], [1.31, 9.74, 10.77], [-5.34, 5.65, 11.36], [-1.33, 7.43, 11.97], [0.0, 9.2, 12.56], [-3.98, 5.1, 13.15], [2.65, 6.86, 13.74], [1.33, 8.63, 14.33], [-5.31, 4.53, 14.92], [-1.32, 6.3, 15.51], [0.0, 8.06, 16.11], [-3.98, 3.96, 16.69], [0.0, 11.6, 17.29], [1.32, 7.5, 17.88], [2.65, 9.26, 18.47], [-6.63, 5.17, 19.07], [0.0, 6.93, 19.65], [-1.32, 8.7, 20.25], [0.0, 10.46, 20.84], [1.33, 6.36, 21.43], [2.65, 8.13, 22.02], [1.32, 9.9, 22.61], [-5.31, 5.8, 23.2], [-1.33, 7.57, 23.8], [0.0, 9.33, 24.39], [-3.92, 5.25, 24.96], [2.72, 6.87, 25.57], [1.5, 8.75, 25.95], [-5.26, 4.68, 26.74], [-1.38, 6.44, 27.36], [0.09, 8.15, 27.6], [-3.96, 4.21, 28.7], [-2.35, 5.96, 29.51], [1.44, 7.77, 29.4], [-4.87, 6.48, 30.13], [3.98, 5.03, 7.26], [-5.69, 6.64, 8.39], [1.27, 2.74, 8.25], [2.64, 4.39, 8.94], [-3.9, 6.24, 9.67], [-2.55, 8.04, 10.13], [3.97, 3.87, 10.77], [5.27, 5.65, 11.36], [1.33, 1.57, 11.97], [2.65, 3.33, 12.56], [6.63, 5.1, 13.15], [-2.65, 6.86, 13.74], [-3.98, 8.63, 14.33], [5.31, 4.53, 14.92], [-6.63, 6.3, 15.51], [2.65, 2.2, 16.11], [-1.33, 9.83, 16.69], [2.65, 5.73, 17.29], [-3.98, 7.5, 17.88], [-2.65, 9.26, 18.47], [3.98, 5.17, 19.07], [-5.31, 6.93, 19.65], [1.33, 2.83, 20.25], [2.65, 4.6, 20.84], [-3.98, 6.36, 21.43], [-2.65, 8.13, 22.02], [3.98, 4.03, 22.61], [5.31, 5.8, 23.2], [1.33, 1.7, 23.8], [2.65, 3.47, 24.39], [6.59, 5.21, 24.95], [-2.71, 7.09, 25.58], [3.91, 2.94, 26.27], [5.23, 4.71, 26.75], [-6.55, 6.51, 27.07], [-5.03, 7.92, 28.27], [-0.95, 10.07, 28.1], [-6.98, 5.48, 29.02], [4.26, 4.15, 29.97], [-0.57, 9.9, 30.24], [-1.33, 5.03, 7.26], [4.92, 6.64, 8.39], [3.92, 8.6, 8.25], [-2.66, 4.39, 8.94], [6.71, 6.24, 9.67], [0.1, 2.17, 10.13], [-1.34, 3.87, 10.77], [-0.03, 5.65, 11.36], [3.98, 7.43, 11.97], [-2.65, 3.33, 12.56], [1.32, 5.1, 13.15], [0.0, 1.0, 13.74], [-1.33, 2.77, 14.33], [0.0, 4.53, 14.92], [3.98, 6.3, 15.51], [-2.65, 2.2, 16.11], [1.33, 3.96, 16.69], [-2.65, 5.73, 17.29], [-1.33, 1.63, 17.88], [0.0, 3.4, 18.47], [-1.33, 5.17, 19.07], [5.31, 6.93, 19.65], [3.98, 8.7, 20.25], [-2.65, 4.6, 20.84], [6.63, 6.36, 21.43], [0.0, 2.27, 22.02], [-1.33, 4.03, 22.61], [0.0, 5.8, 23.2], [3.98, 7.57, 23.8], [-2.65, 3.47, 24.39], [1.29, 5.19, 25.04], [-0.11, 1.15, 25.48], [-1.38, 2.89, 26.2], [-0.05, 4.64, 26.84], [3.91, 6.43, 27.45], [-2.73, 2.35, 27.97], [1.02, 3.93, 28.76], [3.17, 6.3, 30.0], [-1.7, 1.43, 29.87], [-0.8, 3.88, 30.17], [-4.46, 6.76, 43.17], [-1.07, 3.84, 43.16], [6.18, 6.76, 43.06], [4.21, 3.83, 43.06], [0.23, 0.89, 41.45], [2.2, 3.83, 41.45], [-2.76, 5.29, 40.85], [-2.76, 2.36, 40.86], [-0.33, 3.82, 40.53], [-5.2, 6.76, 40.53], [6.77, 6.76, 39.01], [3.63, 3.83, 39.01], [1.22, 5.3, 38.62], [1.22, 2.36, 38.61], [-1.8, 3.82, 38.0], [-3.72, 6.76, 38.0], [-0.83, 0.89, 36.36], [3.26, 3.83, 36.36], [-5.89, 6.76, 36.36], [0.37, 3.84, 36.36], [-3.7, 6.82, 34.73], [-1.82, 3.81, 34.75], [1.22, 5.31, 34.04], [1.21, 2.36, 34.11], [3.62, 3.77, 33.66], [-1.18, 0.89, 33.69], [-5.15, 6.76, 32.35], [-0.32, 3.82, 32.4], [5.19, 5.33, 31.91], [-2.83, 8.2, 31.54], [2.11, 3.76, 31.16], [0.33, 0.84, 31.28], [3.5, 6.76, 43.17], [-1.07, 9.71, 43.16], [-1.78, 6.76, 43.06], [-3.75, 3.83, 43.06], [0.23, 6.76, 41.45], [2.2, 9.69, 41.45], [5.19, 5.29, 40.85], [-2.76, 8.23, 40.86], [-0.33, 9.69, 40.53], [2.76, 6.76, 40.53], [-1.19, 6.76, 39.01], [-4.33, 3.83, 39.01], [-6.74, 5.3, 38.62], [1.22, 8.23, 38.61], [-1.8, 9.69, 38.0], [4.24, 6.76, 38.0], [-0.83, 6.76, 36.36], [-4.7, 3.83, 36.36], [2.06, 6.76, 36.36], [0.37, 9.71, 36.36], [4.24, 6.74, 34.72], [-1.83, 9.68, 34.72], [-6.73, 5.28, 34.13], [1.27, 8.23, 34.12], [-4.37, 3.82, 33.62], [-1.18, 6.91, 33.64], [2.78, 6.84, 32.26], [-0.37, 9.61, 32.4], [-2.72, 5.32, 32.04], [-2.73, 2.39, 31.94], [2.15, 9.66, 31.04], [0.13, 6.6, 31.15]], "largest_force_eV_per_A": 0.024}, "notes_on_the_results": {"warnings": ["The joined cell has rearranged, moving an atom of Cu in CuGaS₂ by 3.0 Å, and another search could end elsewhere.", "The crystals have begun to react or mix, and the values include that. These atoms have lost at least half of their shortest bonds to their own crystal, and are bonded to the other: 2 Cu of CuGaS₂ (from S to Si) and 1 S of CuGaS₂ (from Cu to Sc)."]}, "run_times": ["structure search with the learned potential PET-MAD and D3 (184 atoms): 676 s on 16 vCPUs (AMD EPYC).", "r²SCAN+rVV10 potentials and edges of a bulk crystal in our DFT code (8 atoms): 7 s on 16 vCPUs (AMD EPYC).", "HSE06 band edges of a bulk crystal in our DFT code (8 atoms): 11 s on 16 vCPUs (AMD EPYC).", "r²SCAN+rVV10 relaxation of a slab in our DFT code, 7 runs (64 to 184 atoms): 73 to 697 s each on 16 vCPUs (AMD EPYC, Intel Xeon).", "r²SCAN+rVV10 single point of a slab in our DFT code, 3 runs (184 atoms): 245 to 311 s each on 60 vCPUs (AMD EPYC, Intel Xeon).", "r²SCAN+rVV10 single point of a slab in our DFT code, 4 runs (64 to 120 atoms): 60 to 247 s each on 16 vCPUs (AMD EPYC, Intel Xeon)."]}